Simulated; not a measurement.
{"property": "local vibrational modes of a defect", "host": "α-Al₂O₃", "formula": "Al2O3", "defect": "C on a site of Al paired with Zn on a site of Al", "symbol": "C_Al–Zn_Al", "charge": "+1", "space_group_of_the_host": "R-3c", "series": ["Local modes of C on a site of Al paired with another defect, in α-Al₂O₃", "Local modes of C_Al–Zn_Al in α-Al₂O₃, by charge", "Local modes of C_Al–Zn_Al(+1) across hosts"], "method": "Every value is calculated by DFT, and not measured, in the plane-wave PAW program VASP 6.6.1, and is in the meta-GGA r²SCAN unless it's under another method's name. The cell has 80 sites, on the lattice of r²SCAN in our DFT code, with one mean-value k-point, a cutoff of 500 eV and the PAW files Al, C_GW_new, O_GW_new and Zn_GW. Its charge has a uniform background, and its forces no correction for that. Each run began with a rough one in PBEsol, from neutral atoms, whose mismatch in charge can set off a BRMIX warning there. The form and spin that it starts from were the lowest at this charge in HSE06, in a search of many sites, shapes and spins in our DFT code, on an earlier build, in which this charge is stable for some Fermi levels. That leaves out states whose carrier spreads into the host's bands. Such a search misses a lower form in about 4% of cases. r²SCAN relaxed that start, and moved the light atom (C#1) by ±0.02 Å along three axes. The other force constants began as the perfect supercell's in r²SCAN, with guessed springs for new bonds. Those that a local mode needs were then calculated, by further moves along it, until at least 95% of it lay along calculated moves. That analysis is by our own code. To compare methods, the screened hybrid HSE06 and the GGAs PBEsol and RPBE were each set to relax the defect in that cell, and to move it there along the highest of those modes, up to three (only the highest of a degenerate set), allowing for a small change in their shape. All keep that one lattice. Each method's own would change its values. There is no dispersion term, spin–orbit coupling, temperature or zero-point expansion of the lattice.", "lab_check": "For modes of heavier atoms, r²SCAN passed a check against 45 measured lines in semiconductors, with none in an oxide. It found no mode for one. Its harmonic values of the rest were 2.0% off on average and 9% at worst, and its changes between defects in one host were 8% off, with the right sign in 269 of the 270 that were over 3%. HSE06 was about 2% off, and PBEsol and RPBE 3 to 4% too low. Over both H and heavier atoms, 45 isotope shifts were 4.6% off. Most of the measured lines were read in abstracts, reviews and tables, and no mode in a gap of the host's bands was among them.", "known_error": "In 95 defects in oxides, nitrides and other crystals with wide gaps, a cell of about twice this size changed local modes by 0.5% on average and 2.6% at most, but for one that relaxed otherwise. A 2×2×2 k-mesh changed those of about 120 defects by 0.2% on average and 3% at most. Harder PAW files at 950 eV changed 115 defects' modes by 0.5% on average and 7% at most. Moving every atom changed three defects' by at most 0.2%. A mode near a band's edge can count as local in one cell and not in another, and one can be missed if it's weakly localised, above all in a gap, or if it lies mostly on a displaced neighbour. Under 1,000 cm⁻¹ HSE06's values, which come from its forces, are now and then rough. ", "definitions": "A local mode here lies outside the perfect crystal's phonon bands (over 1% above their top, or in a gap and 2.5% clear of them), and has at least 30% of its kinetic energy on the light atoms and their neighbours. The defect's other atoms may have modes of their own, which are given apart, and only where they were calculated and lie over 2% above the bands. The point group is that of the atoms within about 3 Å of the defect, to 0.05 Å. Modes that it makes degenerate are given as one, at their mean, since the cell's shape and its k-points can split them, and can lower the point group too. Wavenumbers are harmonic unless they're called anharmonic, and are for each element's commonest isotope. Whether a mode shows in infrared absorption or Raman scattering isn't calculated. A light atom's force constants and own wavenumbers are with every other atom held, along its three principal axes, and aren't lines of a spectrum. Its quartiles are those of the wavenumbers among which its kinetic energy along that axis is shared once all atoms move. Inside the host's bands these are rough, since they rest mostly on the perfect crystal's force constants, and are no sharp lines. A small v is a vacancy.", "structure_in_r²SCAN": {"shape": "One C lies 0.86 Å from a 6-fold site of Al, with 3 O at 1.28 to 1.30 Å. One Zn lies on a 6-fold site of Al, with 6 O at 1.89 to 2.36 Å. Those two atoms are 3.13 Å apart.", "point_group": "C1", "atoms_Å": {"C#1": "0.000 0.000 0.000", "O#2": "-0.641 1.108 0.059", "O#3": "-0.650 -1.130 0.008", "O#4": "1.305 0.001 0.000", "Zn#5": "0.044 2.744 -1.503", "O#6": "0.818 1.232 -2.329"}, "largest_force_left_eV/Å": 0.005}, "electrons_in_r²SCAN": {"net_spin_μB": 1, "moments_in_the_atoms'_spheres_μB": {"Zn#5": 0.08, "O#6": 0.48}, "least_gap_within_one_spin_at_the_k_point_eV": 0.49, "energies_of_other_net_spins_above_it_unrelaxed_eV": {"3 μB": 4.91}}, "top_of_the_host's_phonon_bands_in_r²SCAN": "877 cm⁻¹, from the force constants of a perfect cell of 190 sites. Those lack the long-range field of the longest longitudinal optical waves, which may lie higher, or in a gap. Without that field a gap among the optical bands can also close, and a mode in it then isn't listed.", "local_modes": [{"r²SCAN_wavenumber_cm⁻¹": 1442, "degeneracy": 1, "lies": "64% above the host's phonon bands", "motion": "It mainly stretches O#2–C#1.", "shares_of_its_kinetic_energy": {"C#1": 0.74, "O#2": 0.19, "O#3": 0.03, "O#4": 0.02}, "moves_for_a_longest_of_1": {"C#1": "0.48 -0.88 -0.03", "O#2": "-0.23 0.37 0.02", "O#3": "0.01 0.17 0.00", "O#4": "-0.13 0.06 0.01"}, "changes_of_bonds_with_those_moves": {"C#1–O#2": 1.43, "C#1–O#3": -0.68, "C#1–O#4": -0.6}, "direction_of_C#1's_move": "88° from the c axis", "isotopes_in_r²SCAN": [{"change": "¹³C in place of ¹²C at C#1", "wavenumber_cm⁻¹": 1400, "shift_cm⁻¹": -41.9}, {"change": "¹⁸O in place of ¹⁶O at O#2", "wavenumber_cm⁻¹": 1427, "shift_cm⁻¹": -14.3}], "by_method_cm⁻¹": {"r²SCAN": 1442, "HSE06": 1487, "PBEsol": 1435, "RPBE": 1422}, "methods'_range_as_%_of_their_mean": 4.5}, {"r²SCAN_wavenumber_cm⁻¹": 1371, "degeneracy": 1, "lies": "56% above the host's phonon bands", "shares_of_its_kinetic_energy": {"C#1": 0.75, "O#4": 0.11, "O#3": 0.1}, "moves_for_a_longest_of_1": {"C#1": "-0.88 -0.48 0.00", "O#2": "0.09 0.03 0.00", "O#3": "0.19 0.26 0.01", "O#4": "0.33 0.06 0.00"}, "changes_of_bonds_with_those_moves": {"C#1–O#3": -1.17, "C#1–O#4": 1.2}, "direction_of_C#1's_move": "90° from the c axis", "isotopes_in_r²SCAN": [{"change": "¹³C in place of ¹²C at C#1", "wavenumber_cm⁻¹": 1330, "shift_cm⁻¹": -40.1}], "by_method_cm⁻¹": {"r²SCAN": 1371, "HSE06": 1420, "PBEsol": 1358, "RPBE": 1345}, "methods'_range_as_%_of_their_mean": 5.5}, {"r²SCAN_wavenumber_cm⁻¹": 1051, "degeneracy": 1, "lies": "20% above the host's phonon bands", "motion": "It's mostly a motion of other atoms, with under a tenth of its kinetic energy on C#1.", "shares_of_its_kinetic_energy": {"O#3": 0.34, "O#4": 0.33, "O#2": 0.32}, "moves_for_a_longest_of_1": {"C#1": "-0.09 0.14 -0.05", "O#2": "-0.50 0.82 0.07", "O#3": "-0.43 -0.90 0.03", "O#4": "0.99 -0.03 0.02"}, "changes_of_bonds_with_those_moves": {"C#1–O#2": 0.8, "C#1–O#3": 1.07, "C#1–O#4": 1.08}, "by_method_cm⁻¹": {"r²SCAN": 1051, "HSE06": 1083, "PBEsol": 1036, "RPBE": 1031}, "methods'_range_as_%_of_their_mean": 5.0}], "light_atoms_in_r²SCAN": [{"atom": "C#1", "neighbours_Å": {"O#2": 1.281, "O#3": 1.304, "O#4": 1.305}, "principal_axes": [{"axis": "0.48 -0.88 -0.03", "force_constant_eV/Å²": 70.6, "own_wavenumber_cm⁻¹": 1265, "quartiles_cm⁻¹": [1050, 1440, 1440]}, {"axis": "-0.88 -0.48 0.00", "force_constant_eV/Å²": 64.4, "own_wavenumber_cm⁻¹": 1208, "quartiles_cm⁻¹": [1370, 1370, 1370]}, {"axis": "0.02 -0.03 1.00", "force_constant_eV/Å²": 23.1, "own_wavenumber_cm⁻¹": 724, "quartiles_cm⁻¹": [600, 820, 820]}]}], "bonds_by_method_Å": {"mean from C#1 to O#2, O#3 and O#4": {"r²SCAN": 1.296, "HSE06": 1.29, "PBEsol": 1.301, "RPBE": 1.304}}, "host_crystal": {"primitive_cell_Å": ["-4.7596 0.0000 0.0000", "2.3798 -4.1219 0.0000", "-2.3798 1.3740 4.3321"], "supercell_matrices": {"80 sites": [[-2, -2, 0], [-2, 0, 0], [0, 0, -2]]}}, "run_times": ["r²SCAN relaxation, force constants and local modes, in VASP, in the small cell (80 atoms): 2,602 s on 16 vCPUs (Intel Xeon).", "HSE06 relaxation and displacements, in VASP, in the small cell (80 atoms): 3,977 s on 32 vCPUs (AMD EPYC).", "PBEsol relaxation and displacements, in VASP, in the small cell (80 atoms): 588 s on 16 vCPUs (Intel Xeon).", "RPBE relaxation and displacements, in VASP, in the small cell (80 atoms): 1,280 s on 16 vCPUs (AMD EPYC).", "r²SCAN single point at another spin, in VASP, in the small cell (80 atoms): 198 s on 16 vCPUs (AMD EPYC)."]}